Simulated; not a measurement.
{"formula": "Rb3BAsP", "space_group": "Cc", "property": "Bader charges", "method": {"name": "r²SCAN+rVV10, with Bader's analysis of the density", "program": "our DFT code", "known_error": "In our tests on over 100 crystals, our DFT code's and VASP's mean charges of an element differed by 0.01 e in the median, and by about 0.3 e at most, in perchlorates, where our DFT code's match a calculation with all the electrons."}, "notes": ["A Bader charge is not an oxidation state: in a salt it's usually smaller, and in an alloy it also counts how the atoms share the space.", "Our own script averages the atoms' charges, and gives any maximum of the density on a bond between two like atoms of a non-metal or metalloid to those atoms.", "The remaining notes are on the crystal's structure and ground state.", "The gap in r²SCAN+rVV10 is typically 20 to 30% too narrow, by our tests."], "values": {"mean_charges_e": {"Rb": 0.77, "B": -0.74, "As": -1.03, "P": -0.54}, "mean_basin_volumes_Å3": {"Rb": 30.1, "B": 17.4, "As": 45.9, "P": 41.1}}, "structure": {"cell": {"a": 9.588, "b": 9.258, "c": 9.513, "beta": 111.01}, "sites": [["Rb", "4a", 0, 0.0511, 0], ["Rb", "4a", 0.0873, 0.4477, 0.033], ["Rb", "4a", 0.2934, 0.1527, 0.7688], ["B", "4a", 0.2994, 0.217, 0.2625], ["As", "4a", 0.1719, 0.2195, 0.3729], ["P", "4a", 0.4201, 0.2208, 0.1598]], "relaxed_in": "r²SCAN+rVV10", "starting_structure": "a guess, made by putting other elements into another crystal's structure, and relaxing or resizing it with learned potentials"}, "ground_state": {"method": "r²SCAN+rVV10", "program": "our DFT code", "energy_above_hull_meV_per_atom": 0, "magnetic_order": "none"}, "run_times": {"this_property": ["Our DFT code, r²SCAN+rVV10 single point with Bader charges (12 atoms, 96 k-points): 11 s on 16 vCPUs (AMD EPYC)."]}}